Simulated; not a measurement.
{"material": "P6₃/mmc Pt₂Si₃(0001) on P6₃/mmc MoSe₂(0001)", "family": "metals on semiconductors and insulators", "design": {"substrate": "MoSe2", "film": "Pt2Si3", "fit": 1}, "method": "One abrupt interface between two stoichiometric slabs in vacuum, at 0 K, with the film strained to the substrate. Indices are on the axes of each space group's standard setting. Each crystal was relaxed beforehand in r²SCAN+rVV10 in VASP. The learned potential PET-MAD ranked its faces and endings, and with D3 chose the arrangement, and but for magnetic metals and some other magnets set the film's thinning and inner displacements and each slab's far face, which DFT holds as they are. r²SCAN+rVV10 in our DFT code (PAW, 480 eV, dipole correction) relaxed up to 6 Å on each side of the interface, and the same atoms of each slab alone, for up to three pairs of endings. The values are those of the pair with the highest work of separation less the cost of its two cuts, which is the potential's less what the bare slabs gain in DFT. Band edges are those of the unstrained bulk crystals in HSE06, plus any spin–orbit shift from r²SCAN in VASP, lined up by the atoms' potentials in each slab's middle, and followed to the interface along any field there.", "check_against_measurements": {"summary": "The barriers were compared with published measurements on 249 pairs, whatever face was measured and with a pair's two barriers related by its measured gap, and were 0.45 eV off for electrons and 0.53 for holes (root mean square), with the largest misses on wide gaps. Their differences between two substrates under one metal beat predicting none, though for electrons only narrowly without the gaps of over 5 eV, but those between two metals on one substrate didn't: they were 0.44 eV off against 0.38, though 70% of those measured at 0.2 eV or more had the right sign. The works were compared with those of 62 pairs, mostly from liquid drops on ceramics or glass and then raised by 28% (the median by which the solid metals' calculated surface energies exceed their liquids' measured surface tensions), and were 0.76 J/m² too high on average, most of all on nitrides, SiC and diamond, and their differences were worse than predicting none (1.04 against 0.54 J/m²). The dipole is unchecked. Where two metals' barriers were calculated to differ by 0.65 eV or more, the measured difference was typically a third of that, so a ranking of metals is the calculation's, and may not hold in real contacts. The 25 electron barriers that were calculated at 0.6 eV or less, with 1.5 eV or more for holes, were 0.5 eV too low on average. About a fifth of the library was added after this comparison: most of its magnets, ordered alloys and semimetals, every crystal of over 24 atoms, and those with Pr, Nd or a noble gas. Eleven electron barriers with those metals, seven of them Cr's, were then 0.77 eV off, or 0.43 without Cr on BN, which was 2.2 eV too low. Three more were stopped unfinished.", "properties": {"electron barrier": {"bar": "missed, with an error in a change of substrate of 0.63 eV, against a bar of 0.40 and 1.31 for predicting no change", "least_change_taken_as_resolved": "0.65 eV"}, "hole barrier": {"bar": "missed, with an error in a change of substrate of 0.80 eV, against a bar of 0.40 and 1.71 for predicting no change", "least_change_taken_as_resolved": "0.8 eV"}}, "failed": {"a barrier's change between two metals on one substrate": "an error of 0.44 eV, against a bar of 0.40 and 0.38 for predicting no change", "work of separation": "an error in a change of 1.04 J/m², against a bar of 0.45 and 0.54 for predicting no change"}}, "known_limit": "Against measurements of liquid metals on crystals with a gap, this method's works of separation did worse than predicting no change. They are those of ideal, clean faces, and can be many times the measured ones, above all on diamond, SiC and nitrides.", "warnings": ["Nothing tests how far the two crystals would react in time, or whether this interface could be grown. Other faces, endings or oxygen contents can give very different values."], "substrate": {"formula": "MoSe2", "space_group": "P6_3/mmc", "lattice_lengths_A": [3.31, 3.31, 13.126], "face": "(0001)", "cells_in_the_ending": 1, "outer_planes_before_relaxing": "Se, Mo at 1.7 Å", "on_the_relaxed_bare_face": "each element's outermost atom lies at a depth of 0.0 Å for Se and 1.7 Å for Mo", "hse06_gap_eV": 1.4, "r2scan_rvv10_gap_without_spin_orbit_coupling_eV": 1.0, "spin_orbit_coupling_included": true, "bare_ionisation_energy_eV": 5.4, "bare_electron_affinity_eV": 4.0}, "film": {"formula": "Pt2Si3", "space_group": "P6_3/mmc", "lattice_lengths_A": [3.903, 3.903, 12.003], "face": "(0001)", "cells_in_the_ending": 1, "outer_planes_before_relaxing": "Pt, Si at 0.9 Å, Si at 2.4 Å", "on_the_relaxed_bare_face": "each element's outermost atom lies at a depth of 0.0 Å for Pt and 0.4 Å for Si", "note": "The lattice lengths are the unstrained crystal's, and the bare levels the strained film's.", "bare_work_function_eV": 4.61}, "fit": "3 cells of Pt₂Si₃(0001) on 4 of MoSe₂(0001), with [01-10] along [11-20], in 38.0 Å² and 78 atoms; the film is strained by −2.1% and −2.1% in the plane and +1.7% along its normal", "values": {"electron_barrier_eV": 0.3, "hole_barrier_eV": 1.1, "work_of_separation_J_per_m2": 0.69, "shortest_distance_across_A": 2.75, "interface_dipole_eV": 0.31}, "standard_errors": {"work_of_separation_J_per_m2": 0.1, "electron_barrier_eV": 0.01, "hole_barrier_eV": 0.01, "interface_dipole_eV": 0.3, "shortest_distance_across_A": 0.06}, "definitions": {"electron_barrier_eV": "The substrate's conduction edge less the Fermi level.", "hole_barrier_eV": "The Fermi level less the substrate's valence edge.", "work_of_separation_J_per_m2": "The energy to part the interface into two relaxed slabs, with the film still strained.", "shortest_distance_across_A": "The shortest distance between an atom of the substrate and one of the film.", "interface_dipole_eV": "How far joining raises the film's levels against the substrate's, from where a common vacuum level puts them.", "standard_errors": "Rough allowances for tied endings, a field in a slab, charge in r²SCAN's bands or a semimetal's gap on the k-mesh. They aren't statistical, and leave out the method's own error."}, "search": ["the learned potential PET-MAD, with D3's dispersion, relaxed 30 placings of 3 pairs of endings, and has a work of separation of 0.93 J/m² for this one", "MoSe₂ ends, before relaxing and in one cell of its face, in Se, Mo at 1.7 Å", "Pt₂Si₃ ends, before relaxing and in one cell of its face, in Pt, Si at 0.9 Å, Si at 2.4 Å"], "other_endings": ["in the same DFT with Pt₂Si₃ ending in Si, Pt at 0.9 Å, Si at 2.2 Å, which ranks 0.01 J/m² behind: electron barrier 0.32 eV, hole barrier 1.08 eV, dipole −0.28 eV and work of separation 0.50 J/m², with a bare work function of 4.03 eV for Pt₂Si₃ and Si–Se nearest across (its joined cell's furthest atom, of Si, moved 0.25 Å)", "in the same DFT with Pt₂Si₃ ending in Si, Pt at 1.4 Å, Si at 2.2 Å, which ranks 0.17 J/m² behind: electron barrier 0.48 eV, hole barrier 0.92 eV, dipole −0.46 eV and work of separation 0.56 J/m², with a bare work function of 4.02 eV for Pt₂Si₃ and Si–Se nearest across (its joined cell's furthest atom, of Si, moved 0.35 Å)", "another pair of endings ties with the first, in this ranking or in the potential's alone, so its values could have come first"], "bonding": "shortest distance across 2.75 Å (Pt–Se, the film's atom first); contacts within 1.17 times their covalent radii and 0.7 Å of both atoms' shortest: Pt–Se 7.9 per nm² at 2.75–2.76 Å", "structure": {"cell_A": [[6.62, 0.0, 0.0], [-3.31, 5.733, 0.0], [0.0, 0.0, 50.4]], "symbols": "Se Mo Se Se Mo Se Se Mo Se Se Mo Se Se Mo Se Se Mo Se Se Mo Se Se Mo Se Se Mo Se Se Mo Se Se Mo Se Se Mo Se Se Mo Se Se Mo Se Se Mo Se Se Mo Se Si Pt Si Si Pt Si Pt Si Si Pt Si Pt Si Si Pt Si Pt Si Si Pt Si Pt Si Si Pt Si Pt Si Si Pt", "substrate_atoms": 48, "positions_from_the_learned_potential_A": [[1.66, 0.96, 7.28], [0.0, 1.91, 8.94], [1.66, 0.95, 10.59], [0.0, 1.91, 13.87], [1.66, 0.96, 15.53], [0.0, 1.91, 17.19], [1.66, 0.96, 20.43], [0.0, 1.91, 22.09], [1.66, 0.96, 23.75], [-0.0, 1.91, 27.03], [1.63, 0.93, 28.68], [-0.0, 1.91, 30.31], [0.0, 3.82, 7.28], [-1.65, 4.78, 8.94], [0.0, 3.82, 10.59], [-1.66, 4.78, 13.87], [0.0, 3.82, 15.53], [-1.66, 4.78, 17.19], [0.0, 3.82, 20.43], [-1.66, 4.78, 22.09], [0.0, 3.82, 23.75], [-1.65, 4.76, 27.03], [0.03, 3.82, 28.68], [-1.63, 4.71, 30.33], [4.97, 0.96, 7.28], [3.31, 1.91, 8.94], [4.97, 0.95, 10.59], [3.31, 1.91, 13.87], [4.96, 0.96, 15.53], [3.31, 1.91, 17.19], [4.96, 0.96, 20.43], [3.31, 1.91, 22.09], [4.96, 0.96, 23.75], [3.28, 1.91, 27.03], [4.95, 0.98, 28.68], [3.24, 1.92, 30.33], [3.31, 3.82, 7.28], [1.66, 4.78, 8.94], [3.31, 3.82, 10.59], [1.66, 4.78, 13.87], [3.31, 3.82, 15.53], [1.66, 4.78, 17.19], [3.31, 3.82, 20.43], [1.66, 4.78, 22.09], [3.31, 3.82, 23.75], [1.67, 4.8, 27.03], [3.31, 3.82, 28.69], [1.69, 4.83, 30.33], [3.3, 3.8, 43.12], [2.2, 1.89, 42.24], [1.09, 3.8, 41.23], [2.2, 1.89, 39.74], [1.09, 3.8, 38.8], [3.31, 3.82, 37.32], [0.98, 3.82, 36.07], [2.28, 2.05, 35.21], [0.73, 3.75, 33.55], [2.48, 2.26, 32.88], [-0.01, 5.72, 43.12], [-1.11, 3.8, 42.24], [-2.22, 5.71, 41.23], [-1.11, 3.8, 39.74], [-2.22, 5.71, 38.8], [-0.01, 5.73, 37.53], [1.15, 0.12, 36.07], [-1.26, 3.84, 35.2], [1.22, 0.36, 33.55], [-1.55, 3.89, 32.87], [-0.01, 1.89, 43.12], [2.2, 5.71, 42.24], [4.4, 1.89, 41.23], [2.2, 5.71, 39.74], [4.4, 1.89, 38.8], [-0.01, 1.9, 37.56], [4.48, 1.82, 36.06], [2.27, 5.6, 35.2], [4.66, 1.63, 33.55], [2.36, 5.32, 32.88]], "relaxed_positions_A": [[1.66, 0.96, 7.28], [0.0, 1.91, 8.94], [1.66, 0.95, 10.59], [0.0, 1.91, 13.87], [1.66, 0.96, 15.53], [0.0, 1.91, 17.19], [1.66, 0.96, 20.43], [0.0, 1.91, 22.09], [1.66, 0.96, 23.75], [-0.0, 1.91, 26.98], [1.63, 0.93, 28.64], [-0.0, 1.91, 30.3], [0.0, 3.82, 7.28], [-1.65, 4.78, 8.94], [0.0, 3.82, 10.59], [-1.66, 4.78, 13.87], [0.0, 3.82, 15.53], [-1.66, 4.78, 17.19], [0.0, 3.82, 20.43], [-1.66, 4.78, 22.09], [0.0, 3.82, 23.75], [-1.64, 4.75, 26.98], [0.03, 3.82, 28.64], [-1.64, 4.71, 30.3], [4.97, 0.96, 7.28], [3.31, 1.91, 8.94], [4.97, 0.95, 10.59], [3.31, 1.91, 13.87], [4.96, 0.96, 15.53], [3.31, 1.91, 17.19], [4.96, 0.96, 20.43], [3.31, 1.91, 22.09], [4.96, 0.96, 23.75], [3.28, 1.91, 26.98], [4.95, 0.99, 28.64], [3.23, 1.92, 30.3], [3.31, 3.82, 7.28], [1.66, 4.78, 8.94], [3.31, 3.82, 10.59], [1.66, 4.78, 13.87], [3.31, 3.82, 15.53], [1.66, 4.78, 17.19], [3.31, 3.82, 20.43], [1.66, 4.78, 22.09], [3.31, 3.82, 23.75], [1.66, 4.8, 26.98], [3.31, 3.82, 28.63], [1.7, 4.83, 30.3], [3.28, 3.79, 43.12], [2.18, 1.87, 42.24], [1.07, 3.78, 41.23], [2.18, 1.87, 39.74], [1.08, 3.78, 38.8], [3.3, 3.82, 37.34], [1.02, 3.81, 36.08], [2.3, 2.02, 35.23], [0.69, 3.76, 33.54], [2.49, 2.3, 32.92], [-0.03, 5.7, 43.12], [-1.13, 3.78, 42.24], [-2.24, 5.7, 41.23], [-1.13, 3.78, 39.74], [-2.23, 5.69, 38.8], [-0.01, 5.72, 37.46], [1.14, 0.13, 36.08], [-1.22, 3.87, 35.24], [1.25, 0.38, 33.54], [-1.59, 3.87, 32.93], [-0.03, 1.88, 43.12], [2.18, 5.69, 42.24], [4.38, 1.87, 41.23], [2.18, 5.7, 39.74], [4.39, 1.87, 38.8], [-0.01, 1.89, 37.54], [4.49, 1.86, 36.08], [2.25, 5.63, 35.24], [4.66, 1.59, 33.54], [2.38, 5.29, 32.93]], "largest_force_eV_per_A": 0.04}, "run_times": ["structure search with the learned potential PET-MAD and D3 (78 atoms): 128 s on 16 vCPUs (Intel Xeon).", "r²SCAN+rVV10 potentials and edges of a bulk crystal in our DFT code (6 atoms): 5 s on 16 vCPUs (AMD EPYC).", "HSE06 band edges of a bulk crystal in our DFT code (6 atoms): 9 s on 16 vCPUs (AMD EPYC).", "r²SCAN+rVV10 relaxation of a slab in our DFT code, 7 runs (30 to 78 atoms): 83 to 407 s each on 16 vCPUs (Intel Xeon).", "r²SCAN+rVV10 single point of a slab in our DFT code, 7 runs (30 to 78 atoms): 36 to 279 s each on 16 vCPUs (Intel Xeon)."]}